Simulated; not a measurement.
{"series": "Competing phases: perovskite SrMO₃ with 2 Sn for M in 8 formula units, with its cations in a quasi-random order, stress-free", "what_changes": "M", "about": "These values are gathered from the members' own records, and the series may have further members that aren't given here. A pair of members is compared in the methods that have both. The methods disagree on it if two put it in opposite orders, each by more than any stated margin, and it's otherwise too close to tell if one is within that margin. Signs are counted likewise. A percentage is null where the mean size is within the margin. Agreement between methods doesn't show that they're right.", "quantities": [{"quantity": "its energy over the compounds into which it could split, in meV per formula unit", "methods_and_checks": ["DFT in VASP at 0 K, in small ordered cells, from structures that the learned potential PET-MAD proposed. Each functional has its own relaxations, but for HSE06, which is on the r²SCAN+rVV10 structures. For such cells it has no check against measurements. A doped cell is one arrangement in one shape of cell, either of which can decide the sign of a change."], "members": [{"member": "Hf", "note": "As the cell repeats, its added Sn atoms form endless rows of sites under 4 Å apart.", "r²SCAN+rVV10": -22.2, "PBEsol": -23.6, "LDA": -24.9, "HSE06": -20.2}, {"member": "Ti", "note": "As the cell repeats, its added Sn atoms form endless rows of sites under 4 Å apart.", "r²SCAN+rVV10": 28.7, "PBEsol": 30.3, "LDA": 31.3, "HSE06": 33.2}, {"member": "Zr", "note": "As the cell repeats, its added Sn atoms form endless rows of sites under 4 Å apart.", "r²SCAN+rVV10": -24.9, "PBEsol": -29.4, "LDA": -29.8, "HSE06": -24.0}], "agreement": {"margin": 1.5, "all methods": {"on_each_member's_sign": {"agree": 3, "disagree": 0}, "on_each_pair's_order": {"agree": 3, "disagree": 0}}, "PBEsol against r²SCAN+rVV10": {"on_each_member's_sign": {"agree": 3, "disagree": 0}, "on_each_pair's_order": {"agree": 3, "disagree": 0}, "mean_difference": -1.43, "mean_absolute_difference_as_percent_of_the_mean_size": 9.9, "mean_absolute_difference_in_changes_between_members_as_percent_of_their_mean_size": 11.4}, "LDA against r²SCAN+rVV10": {"on_each_member's_sign": {"agree": 3, "disagree": 0}, "on_each_pair's_order": {"agree": 3, "disagree": 0}, "mean_difference": -1.67, "mean_absolute_difference_as_percent_of_the_mean_size": 13.5, "mean_absolute_difference_in_changes_between_members_as_percent_of_their_mean_size": 14.0}, "HSE06 against r²SCAN+rVV10": {"on_each_member's_sign": {"agree": 3, "disagree": 0}, "on_each_pair's_order": {"agree": 3, "disagree": 0}, "mean_difference": 2.47, "mean_absolute_difference_as_percent_of_the_mean_size": 9.8, "mean_absolute_difference_in_changes_between_members_as_percent_of_their_mean_size": 6.7}}}]}